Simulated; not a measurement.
{"reaction": "WH3Cl2 + AlH3 → WH4Cl + AlH2Cl", "what": "Exchange of ligands in the gas: Cl on W changes places with H on the Al of AlH3.", "about": "One reaction of two uncharged molecules in the gas. The first is a precursor for atomic layer or chemical vapour deposition, a fragment of one or the product of its earlier exchanges, and the other a co-reactant, etchant, by-product or radical that it may meet. Such reactions run where doses overlap, and are only analogues of those on a surface. The reaction was listed by rule, so the same pair may react faster in another way, and its molecules may never have been made. Each is taken as a monomer, though some, such as BH3 and many of Al's, dimerise. Formulas show which atoms are joined, and no multiple bonds.", "method": {"program": "PySCF 2.15.1, in Gaussian basis sets with density fitting. Elements beyond Kr have scalar-relativistic core potentials, and lighter ones no relativity.", "search": "The learned potential OrbMol-v2 searched each molecule's shapes, conformers and spins. It sought the path from random guesses with the bonds half made, and by drawing the free molecules together, and followed each saddle down on both sides. Isomers of one complex are taken to interconvert freely.", "structures": "The lowest few forms of each molecule and the lowest path's saddles were relaxed in ωB97X-D3(BJ), in def2-TZVP with def2-SVP on C and H. So were that path's intermediates, and the reactants' complex and the deepest one where the potential binds them by over 34 kJ/mol, in one whole spin. That functional also gave the harmonic vibrations (by finite differences), the dipoles, the Mayer bond orders and the Hirshfeld charges, whose free atoms are spherical, spin-restricted Hartree–Fock ones. A structure that is marked as repeated is ωB97X-V's instead, as are its vibrations.", "energies": "Single points on those structures in def2-TZVPD, with no counterpoise correction. ωB97M-V is the main method, and each molecule has the spin that is lowest in it. Open shells are unrestricted, and so is a singlet saddle, pair's complex or molecule with a partly filled d shell, where ωB97X-D3(BJ) finds that lower. Those states were tested for stability only in that functional, from which the others start. The d⁰ molecules of Cr, Ru and Os were tested too, unless a doubt says otherwise, but are taken as open shells only where all four functionals prefer that by 8 kJ/mol or more, since exact exchange favours it. Other singlet molecules are restricted and untested. r²SCAN has no exact exchange, and usually puts barriers too low. Spin–orbit coupling is left out, but for the levels of free O, OH and halogen atoms, which are from separate first-order PBE0 runs in our DFT code.", "CCSD(T)": "On restricted Hartree–Fock orbitals with a frozen core, in def2-TZVPP, plus MP2's change on going to def2-QZVPP. It isn't extrapolated to a complete basis. Transition metals' outer s and p shells, and the d shells of Ga to Br and In to I, are correlated in these valence bases with no counterpoise correction, which overbinds their saddles and complexes (by up to 26 kJ/mol, or 39%, in a few tests in MP2).", "thermal_terms": "Ideal gases at 1 bar, of rigid rotors with unscaled harmonic vibrations, each in one conformer. The entropy of modes under about 100 cm⁻¹ is damped by Grimme's formula. All the methods share these terms.", "rates": "Transition-state theory from the free reactants over each saddle, with Eckart's tunnelling. That is in series with their meeting, as hard spheres 5 Å across, and with the products' parting, by detailed balance with such a meeting (or for a single product, with its falling apart at kT/h). They're forward rates, in the limit of high pressure, with any complex in a steady state. An error of 10 kJ/mol changes one eightfold at 300 °C. The shared entropies' error can be tenfold too, and isn't in the spread."}, "known_errors": ["Against measurements on small molecules, ωB97M-V missed three of our five marks. Its reaction enthalpies are off by 7 kJ/mol on average (8%) in 27 cases with no transition metal, which passed, and by 20 (24%) in 14 with one, which missed. Its 16 rates of abstraction are off threefold on average, which passed. Its 12 other rates are off twentyfold, and their changes between like cases by 106%, which missed. The worst are its only two of transition metals: Ti(NMe2)4 with NH3 is ten million times too slow, for no known reason, and Fe(CO)4 with H2, which changes spin, 20,000 times too fast. Its 20 activation energies are off by 7 kJ/mol (42%), which missed. In that order CCSD(T), which lacks that Ti case, is off by 6%, 16%, elevenfold, eightfold and 21%. Four more cases have no calculated rate. Nearly all the rates are of silanes and germanes, and none is of Mo, W, Ru, Rh or Ir, nor of an exchange between centres, a silylation, an addition to an oxo or a transfer of O.", "In 47 random cases with a rate, most of them small, a separate search from other random starts gave one over ten times higher in 1 (2%), by 300,000 times, and over ten times lower in 2.", "DFT refines only the potential's lowest saddle for a stage, unless that fails. "], "molecules": {"WH3Cl2": {"spin": "doublet", "reacting_bonds": ["W–Cl 2.24 Å, order 1.19"], "charges_e": ["W +0.41"], "dipole_D": 0.07, "symmetry_number": 2}, "AlH3": {"spin": "singlet", "reacting_bonds": ["Al–H 1.59 Å, order 0.95"], "charges_e": ["Al +0.49"], "dipole_D": 0.0, "symmetry_number": 6}, "WH4Cl": {"spin": "doublet", "reacting_bonds": ["W–H 1.70 Å, order 0.98"], "charges_e": ["W +0.42"], "dipole_D": 0.67, "symmetry_number": 1}, "AlH2Cl": {"spin": "singlet", "reacting_bonds": ["Al–Cl 2.10 Å, order 1.18"], "charges_e": ["Al +0.52"], "dipole_D": 1.3, "symmetry_number": 2}}, "reaction_enthalpy_at_298_K_kJ_mol": {"ωB97M-V": -13.7, "PW6B95-D3(BJ)": -7.7, "PBE0-D3(BJ)": -9.6, "r²SCAN-D4": -10.7, "CCSD(T)": -9.7, "range": "6.0 kJ/mol, 58% of their mean size", "signs": "agree"}, "of_which_zero_point_kJ_mol": 2.1, "reaction_entropy_at_298_K_J_mol_K": 18.1, "ωB97M-V_reaction_free_energy_at_1_bar_kJ_mol": {"100 °C": -20.6, "200 °C": -22.7, "300 °C": -24.8, "400 °C": -27.0}, "paths": [{"whole_spin": "doublet", "tries": 64, "path": "The lowest found. A lower one may exist.", "stages": [{"saddle_between": "an intermediate with both the old and the new bonds and the products' complex, by descents in DFT", "imaginary_mode_cm-1": "66i", "enthalpy_over_the_free_reactants_at_298_K_kJ_mol": {"ωB97M-V": -137.5, "PW6B95-D3(BJ)": -140.6, "PBE0-D3(BJ)": -145.1, "r²SCAN-D4": -144.8, "CCSD(T)": -139.2, "range": "7.6 kJ/mol, 5% of their mean size", "signs": "agree"}, "of_which_zero_point_kJ_mol": 15.9, "entropy_at_298_K_J_mol_K": -163.5, "parting": ["W–Cl 3.43 Å, order 0.08", "Al–H 1.79 Å, order 0.36"], "forming": ["W–H 1.78 Å, order 0.60", "Al–Cl 2.11 Å, order 1.15"], "other_bonds_between_the_two": ["W–Al 2.62 Å, order 0.52", "W–H 1.89 Å, order 0.41"], "charge_on_the_first_reactants_atoms_e": -0.16, "spin_on_them": 0.91, "structure_Å": "W 0.00 0.00 0.00; Cl -0.96 1.60 1.24; Cl 2.51 -0.96 -2.14; H -0.02 -1.55 0.70; H -0.38 0.19 -1.63; H -1.17 -1.14 -0.48; Al 2.51 0.46 -0.58; H 1.09 1.39 -0.65; H 1.59 -0.48 0.64; H 3.81 1.15 -0.05"}, {"repeated": "So it was repeated in ωB97X-V, which gave any structure and vibrations here.", "no_saddle_in_DFT": "On the potential the free products can fall together into an intermediate with both the old and the new bonds with no barrier. ωB97X-V single points at 21 places on that approach, from -1 to -134 kJ/mol over those molecules in their lowest spins (with the zero of the first run), rise by 5 kJ/mol, so there may be a barrier of up to about that, but a search from their top found no saddle of this reaction."}], "lowest_complexes_found": [{"what": "the products' complex", "enthalpy_over_the_free_reactants_at_298_K_kJ_mol": {"ωB97M-V": -191.0, "PW6B95-D3(BJ)": -197.1, "PBE0-D3(BJ)": -203.4, "r²SCAN-D4": -200.4, "range": "12.4 kJ/mol, 6% of their mean size", "signs": "agree"}, "entropy_at_298_K_J_mol_K": -143.9, "parting": ["W–Cl 4.13 Å, order 0.02", "Al–H 1.81 Å, order 0.35"], "forming": ["W–H 1.76 Å, order 0.64", "Al–Cl 2.11 Å, order 1.15"], "other_bonds_between_the_two": ["W–Al 2.65 Å, order 0.54", "W–H 1.81 Å, order 0.51", "H–Al 2.07 Å, order 0.15"], "charge_on_the_first_reactants_atoms_e": -0.15, "spin_on_them": 0.96}, {"what": "an intermediate with both the old and the new bonds", "enthalpy_over_the_free_reactants_at_298_K_kJ_mol": {"ωB97M-V": -145.8, "PW6B95-D3(BJ)": -150.5, "PBE0-D3(BJ)": -149.6, "r²SCAN-D4": -146.7, "range": "4.7 kJ/mol, 3% of their mean size", "signs": "agree"}, "entropy_at_298_K_J_mol_K": -156.8, "parting": ["W–Cl 2.67 Å, order 0.31", "Al–H 1.74 Å, order 0.47"], "forming": ["W–H 1.86 Å, order 0.49", "Al–Cl 2.17 Å, order 0.94"], "other_bonds_between_the_two": ["W–Al 2.56 Å, order 0.50", "W–H 1.97 Å, order 0.34"], "charge_on_the_first_reactants_atoms_e": -0.18, "spin_on_them": 0.92}, {"what": "the reactants' complex", "enthalpy_over_the_free_reactants_at_298_K_kJ_mol": {"ωB97M-V": -136.0, "PW6B95-D3(BJ)": -147.5, "PBE0-D3(BJ)": -149.8, "r²SCAN-D4": -149.3, "range": "13.8 kJ/mol, 9% of their mean size", "signs": "agree"}, "entropy_at_298_K_J_mol_K": -138.6, "parting": ["W–Cl 2.26 Å, order 1.14", "Al–H 1.73 Å, order 0.42"], "forming": ["W–H 1.84 Å, order 0.51", "Al–Cl 4.08 Å, order 0.00"], "other_bonds_between_the_two": ["W–Al 2.67 Å, order 0.55", "H–Al 1.84 Å, order 0.31", "H–Al 2.08 Å, order 0.15"], "charge_on_the_first_reactants_atoms_e": -0.01, "spin_on_them": 0.97}]}], "rates": {"°C": [100, 200, 300, 400], "log10_rate_constant_cm3_per_molecule_and_s": {"ωB97M-V": [-9.4, -9.3, -9.3, -9.2], "PW6B95-D3(BJ)": [-9.4, -9.3, -9.3, -9.3], "PBE0-D3(BJ)": [-9.4, -9.3, -9.3, -9.3], "r²SCAN-D4": [-9.4, -9.3, -9.3, -9.3], "CCSD(T)": [-9.4, -9.3, -9.3, -9.3], "range": [0.0, 0.0, 0.0, 0.1]}, "ωB97M-V_log10_chance_per_collision": [0.0, 0.0, 0.0, 0.0], "ωB97M-V_limited_at_300_°C_by": "the reactants' meeting, so this is only a ceiling, and the need to line up can make the real rate far lower", "ωB97M-V_tunnelling_factor_at_the_highest_saddle": [1.0, 1.0, 1.0, 1.0]}, "doubts": ["An open 5d shell has strong spin–orbit coupling, which is left out, and can move these energies by tens of kJ/mol.", "Some of these results are doubtful; see the notes after them."], "notes_on_the_results": {"doubts": ["A stage of the doublet path has no saddle in DFT, and its rate takes that stage to be no bottleneck.", "In DFT the doublet path stops at an intermediate, and the rest of the way wasn't followed, so a higher saddle may have been missed.", "Its highest saddle lies below the free reactants in electronic energy, where transition-state theory overstates the rate.", "At 100 °C and 1 bar a complex's free energy in ωB97M-V is 116 kJ/mol under both the free reactants' and the products'. So once collisions have cooled it the pair can be held there, and the products may come far more slowly than this rate, which counts only free reactants."]}, "run_times": ["search over shapes, conformers and spins, with the learned potential OrbMol-v2, 4 runs (4 to 6 atoms): 13 to 18 s each on 4 vCPUs (AMD EPYC, Intel Xeon).", "ωB97X-D3(BJ) relaxations and vibrations, and single points in four functionals, in PySCF, 4 runs (6 atoms): 172 to 497 s each on 16 vCPUs (AMD EPYC, Intel Xeon).", "search for forms with the ligands in other places, with the learned potential OrbMol-v2, 2 runs (6 atoms): 26 to 32 s each on 4 vCPUs (AMD EPYC, Intel Xeon).", "ωB97X-D3(BJ) relaxations and vibrations, and single points in four functionals, in PySCF, 2 runs (4 atoms): 15 to 25 s each on 4 vCPUs (AMD EPYC).", "search for a reaction's path, with the learned potential OrbMol-v2 (10 atoms): 181 s on 16 vCPUs (AMD EPYC).", "ωB97X-D3(BJ) single points along a path, and a saddle search from its top, in PySCF, 2 runs (10 atoms): 2,370 to 3,094 s each on 8 vCPUs (AMD EPYC).", "ωB97X-V single points along a path, and a saddle search from its top, in PySCF (10 atoms): 4,485 s on 16 vCPUs (Intel Xeon).", "ωB97X-D3(BJ) relaxation of a complex, its vibrations, and single points in four functionals, in PySCF, 3 runs (10 atoms): 644 to 962 s each on 8 vCPUs (AMD EPYC).", "CCSD(T) in a triple-zeta basis, and MP2 in that and a quadruple-zeta one, in PySCF (10 atoms): 2,824 s on 16 vCPUs (Intel Xeon).", "CCSD(T) in a triple-zeta basis, and MP2 in that and a quadruple-zeta one, in PySCF, 2 runs (6 atoms): 167 to 495 s each on 8 vCPUs (AMD EPYC).", "CCSD(T) in a triple-zeta basis, and MP2 in that and a quadruple-zeta one, in PySCF, 2 runs (4 atoms): 7 to 17 s each on 4 vCPUs (AMD EPYC)."]}